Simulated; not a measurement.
{"material": "Fm-3m Mg₂Sn(110) on P4₂/mnm ZnF₂(110)", "family": "junctions of semiconductors and insulators", "design": {"substrate": "ZnF2", "film": "Mg2Sn", "fit": 1}, "method": "One abrupt interface between two stoichiometric slabs in vacuum, at 0 K, with the film strained to the substrate. Indices are on the axes of each space group's standard setting. Each crystal was relaxed beforehand in r²SCAN+rVV10 in VASP. The learned potential PET-MAD ranked its faces and endings, and with D3 chose the arrangement, and but for magnetic metals and some other magnets set the film's thinning and inner displacements and each slab's far face, which DFT holds as they are. r²SCAN+rVV10 in our DFT code (PAW, 480 eV, dipole correction) relaxed up to 6 Å on each side of the interface, and the same atoms of each slab alone, for up to three pairs of endings. The values are those of the pair with the highest work of separation less the cost of its two cuts, which is the potential's less what the bare slabs gain in DFT. Band edges are those of the unstrained bulk crystals in HSE06, plus any spin–orbit shift from r²SCAN in VASP, lined up by the atoms' potentials in each slab's middle, and followed to the interface along any field there.", "check_against_measurements": {"summary": "The valence offsets were compared with published measurements on 103 pairs, whatever face was measured, and the conduction offsets on 40, many of them derived from measured gaps. They were 0.91 and 0.93 eV off (root mean square). Half of the valence offsets were within 0.38 eV, but 19 missed by over 1 eV, and the worst by 3.9 eV. Sorted afterwards, those with a face that is said to be made neutral by a partly filled plane, or with a warning of a field, did no better than predicting no change, and those with a gap of over 6 eV were about 1.2 eV off. The work and the dipole are unchecked. About a fifth of the library was added after this comparison: most of its magnets, ordered alloys and semimetals, every crystal of over 24 atoms, and those with Pr, Nd or a noble gas.", "properties": {"valence offset": {"bar": "missed, with a mean error in a change of 0.92 eV, against a bar of 0.35 and 1.76 for predicting no change", "least_change_taken_as_resolved": "0.95 eV"}, "conduction offset": {"bar": "missed, with a mean error in a change of 0.70 eV, against a bar of 0.35 and 1.42 for predicting no change", "least_change_taken_as_resolved": "0.95 eV"}}}, "known_limit": "Our DFT code often warns that a k-mesh, which is shifted off Γ, lacks the crystal's symmetry. For 107 bulk crystals with that warning, the HSE06 gaps were within 0.1 eV of VASP's. Its effect on the slabs is untested.", "warnings": ["Nothing tests how far the two crystals would react in time, or whether this interface could be grown. Other faces, endings or oxygen contents can give very different values."], "caution": "Some of these results are doubtful; see the notes after them.", "substrate": {"formula": "ZnF2", "space_group": "P4_2/mnm", "lattice_lengths_A": [4.683, 4.683, 3.132], "face": "(110)", "cells_in_the_ending": 1, "outer_planes_before_relaxing": "F, Zn₂F₂ at 1.3 Å, F at 2.6 Å", "on_the_relaxed_bare_face": "each element's outermost atom lies at a depth of 0.0 Å for F and 1.1 Å for Zn", "hse06_gap_eV": 6.15, "r2scan_rvv10_gap_without_spin_orbit_coupling_eV": 4.2, "spin_orbit_coupling_included": true, "bare_ionisation_energy_eV": 10.36, "bare_electron_affinity_eV": 4.2}, "film": {"formula": "Mg2Sn", "space_group": "Fm-3m", "lattice_lengths_A": [6.737, 6.737, 6.737], "face": "(110)", "cells_in_the_ending": 1, "outer_planes_before_relaxing": "Mg₂Sn, Mg₂Sn at 2.4 Å", "on_the_relaxed_bare_face": "each element's outermost atom lies at a depth of 0.0 Å for Sn and 0.3 Å for Mg", "note": "The lattice lengths are the unstrained crystal's, and the bare levels the strained film's.", "hse06_gap_eV": 0.04, "r2scan_rvv10_gap_without_spin_orbit_coupling_eV": 0.2, "spin_orbit_coupling_included": true, "bare_ionisation_energy_eV": 3.86, "bare_electron_affinity_eV": 3.82}, "fit": "2 cells of Mg₂Sn(110) on 3 of ZnF₂(110), with [001] along [1-10], in 62.2 Å² and 168 atoms; the film is strained by −1.4% and −1.7% in the plane and +0.9% along its normal", "values": {"valence_offset_eV": 6.15, "conduction_offset_eV": 0.04, "work_of_separation_J_per_m2": 1.41, "shortest_distance_across_A": 2.04, "interface_dipole_eV": -0.34, "alignment": "a broken gap (type III), with the lower conduction edge in ZnF₂ and the higher valence edge in Mg₂Sn"}, "standard_errors": {"valence_offset_eV": 0.2, "conduction_offset_eV": 0.2, "interface_dipole_eV": 0.2}, "definitions": {"valence_offset_eV": "The film's valence edge less the substrate's.", "conduction_offset_eV": "The film's conduction edge less the substrate's.", "work_of_separation_J_per_m2": "The energy to part the interface into two relaxed slabs, with the film still strained.", "shortest_distance_across_A": "The shortest distance between an atom of the substrate and one of the film.", "interface_dipole_eV": "How far joining raises the film's levels against the substrate's, from where a common vacuum level puts them.", "standard_errors": "Rough allowances for tied endings, a field in a slab, charge in r²SCAN's bands or a semimetal's gap on the k-mesh. They aren't statistical, and leave out the method's own error."}, "search": ["the learned potential PET-MAD, with D3's dispersion, relaxed 32 placings, and has a work of separation of 1.56 J/m² for this one", "ZnF₂ ends, before relaxing and in one cell of its face, in F, Zn₂F₂ at 1.3 Å, F at 2.6 Å", "Mg₂Sn ends, before relaxing and in one cell of its face, in Mg₂Sn, Mg₂Sn at 2.4 Å"], "other_endings": [], "bonding": "shortest distance across 2.04 Å (Mg–F, the film's atom first); contacts within 1.17 times their covalent radii and 0.7 Å of both atoms' shortest: Mg–F 12.9 per nm² at 2.04–2.21 Å, Sn–Zn 4.8 per nm² at 2.58–2.83 Å", "structure": {"cell_A": [[0.0, 6.623, 0.0], [-9.396, 0.0, 0.0], [0.0, 0.0, 56.0]], "symbols": "F Zn Zn F F F F Zn Zn F F F F Zn Zn F F F F Zn Zn F F F F Zn Zn F F F F Zn Zn F F F F Zn Zn F F F F Zn Zn F F F F Zn Zn F F F F Zn Zn F F F F Zn Zn F F F F Zn Zn F F F F Zn Zn F F F F Zn Zn F F F F Zn Zn F F F F Zn Zn F F F F Zn Zn F F F F Zn Zn F F F Mg Mg Sn Mg Mg Sn Mg Mg Sn Mg Mg Sn Mg Mg Sn Mg Mg Sn Mg Mg Sn Mg Mg Sn Mg Mg Sn Mg Mg Sn Mg Mg Sn Mg Mg Sn Mg Mg Sn Mg Mg Sn Mg Mg Sn Mg Mg Sn Mg Mg Sn Mg Mg Sn Mg Mg Sn Mg Mg Sn", "substrate_atoms": 108, "positions_from_the_learned_potential_A": [[-6.26, 6.62, 6.91], [-6.26, 3.31, 8.28], [-4.7, 0.0, 8.05], [-4.69, 2.09, 8.06], [-4.7, 4.54, 8.08], [-6.26, 0.01, 9.48], [-6.26, 3.31, 10.24], [-6.26, 6.62, 11.48], [-4.7, 3.31, 11.56], [-4.7, 5.31, 11.52], [-4.7, 1.31, 11.52], [-6.26, 3.31, 12.82], [-6.26, 0.0, 13.52], [-6.26, 3.31, 14.83], [-4.7, 0.0, 14.83], [-4.7, 2.01, 14.83], [-4.7, 4.62, 14.83], [-6.26, 0.0, 16.14], [-6.26, 3.31, 16.83], [-6.26, 0.0, 18.14], [-4.7, 3.31, 18.14], [-4.7, 5.32, 18.14], [-4.7, 1.31, 18.14], [-6.26, 3.31, 19.45], [-6.26, 0.0, 20.15], [-6.28, 3.31, 21.37], [-4.69, 0.0, 21.45], [-4.68, 2.01, 21.55], [-4.68, 4.62, 21.57], [-6.2, 0.02, 22.8], [-6.33, 3.29, 23.38], [-6.35, 6.61, 24.82], [-4.78, 3.33, 24.48], [-4.81, 5.24, 24.79], [-4.86, 1.44, 24.97], [-5.87, 3.36, 26.31], [-3.13, 6.62, 6.91], [-3.13, 3.31, 8.28], [-1.56, 0.0, 8.05], [-1.56, 2.09, 8.06], [-1.56, 4.54, 8.08], [-3.13, 0.01, 9.48], [-3.13, 3.31, 10.24], [-3.13, 6.62, 11.48], [-1.56, 3.31, 11.56], [-1.56, 5.31, 11.52], [-1.56, 1.31, 11.52], [-3.13, 3.31, 12.82], [-3.13, 0.0, 13.52], [-3.13, 3.31, 14.83], [-1.57, 0.0, 14.83], [-1.57, 2.01, 14.83], [-1.57, 4.62, 14.83], [-3.13, 0.0, 16.14], [-3.13, 3.31, 16.83], [-3.13, 0.0, 18.14], [-1.57, 3.31, 18.14], [-1.57, 5.32, 18.14], [-1.57, 1.31, 18.14], [-3.13, 3.31, 19.45], [-3.13, 0.0, 20.15], [-3.14, 3.31, 21.37], [-1.57, 0.0, 21.43], [-1.59, 2.01, 21.54], [-1.6, 4.62, 21.56], [-3.09, 0.03, 23.0], [-3.15, 3.27, 23.48], [-3.14, 6.61, 24.96], [-1.53, 3.29, 24.49], [-1.28, 5.22, 24.96], [-1.27, 1.38, 24.97], [-2.25, 3.3, 26.39], [-9.39, 6.62, 6.91], [-9.39, 3.31, 8.28], [-7.83, 0.0, 8.05], [-7.83, 2.09, 8.06], [-7.83, 4.54, 8.08], [-0.0, 0.01, 9.48], [-9.4, 3.31, 10.24], [-9.4, 6.62, 11.48], [-7.83, 3.31, 11.56], [-7.83, 5.31, 11.52], [-7.83, 1.31, 11.52], [0.0, 3.31, 12.82], [0.0, 0.0, 13.52], [0.0, 3.31, 14.83], [-7.83, 0.0, 14.83], [-7.83, 2.01, 14.83], [-7.83, 4.62, 14.83], [0.0, 0.0, 16.14], [0.0, 3.31, 16.83], [0.0, 0.0, 18.14], [-7.83, 3.31, 18.14], [-7.83, 5.32, 18.14], [-7.83, 1.31, 18.14], [0.0, 3.31, 19.45], [0.0, 0.0, 20.15], [-0.0, 3.32, 21.36], [-7.82, 0.0, 21.43], [-7.84, 2.0, 21.47], [-7.83, 4.63, 21.48], [-0.03, 6.62, 22.78], [-9.39, 3.31, 23.37], [-9.19, 6.61, 24.76], [-7.87, 3.3, 24.66], [-7.77, 5.19, 24.39], [-7.78, 1.41, 24.41], [-9.17, 3.31, 26.21], [-7.9, 4.84, 48.81], [-7.9, 1.74, 48.81], [-0.85, 3.29, 49.09], [-0.85, 1.69, 46.6], [-0.85, 4.89, 46.6], [-7.9, 6.6, 46.56], [-7.9, 4.96, 44.15], [-7.9, 1.62, 44.15], [-0.85, 3.29, 44.15], [-0.85, 1.64, 41.75], [-0.85, 4.94, 41.75], [-7.9, 6.6, 41.75], [-7.9, 4.96, 39.34], [-7.9, 1.62, 39.34], [-0.85, 3.29, 39.34], [-0.85, 1.64, 36.94], [-0.85, 4.94, 36.94], [-7.9, 6.6, 36.94], [-7.9, 4.96, 34.54], [-7.9, 1.62, 34.54], [-0.85, 3.29, 34.54], [-0.85, 1.64, 32.13], [-0.85, 4.94, 32.13], [-7.9, 6.6, 32.13], [-7.93, 4.96, 29.66], [-7.92, 1.64, 29.65], [-0.83, 3.29, 29.77], [-1.0, 1.8, 27.09], [-1.0, 4.8, 27.09], [-7.93, 0.0, 27.26], [-3.2, 4.84, 48.81], [-3.2, 1.74, 48.81], [-5.55, 3.29, 49.09], [-5.55, 1.69, 46.6], [-5.55, 4.89, 46.6], [-3.2, 6.6, 46.56], [-3.2, 4.96, 44.15], [-3.2, 1.62, 44.15], [-5.55, 3.29, 44.15], [-5.55, 1.64, 41.75], [-5.55, 4.94, 41.75], [-3.2, 6.6, 41.75], [-3.2, 4.96, 39.34], [-3.2, 1.62, 39.34], [-5.55, 3.29, 39.34], [-5.55, 1.64, 36.94], [-5.55, 4.94, 36.94], [-3.2, 6.6, 36.94], [-3.2, 4.96, 34.54], [-3.2, 1.62, 34.54], [-5.55, 3.29, 34.54], [-5.55, 1.64, 32.13], [-5.55, 4.94, 32.13], [-3.2, 6.6, 32.13], [-3.17, 4.9, 29.75], [-3.17, 1.67, 29.75], [-5.57, 3.29, 29.83], [-5.51, 1.67, 27.32], [-5.55, 4.97, 27.44], [-3.19, 6.6, 27.54]], "relaxed_positions_A": [[-6.26, 6.62, 6.91], [-6.26, 3.31, 8.28], [-4.7, 0.0, 8.05], [-4.69, 2.09, 8.06], [-4.7, 4.54, 8.08], [-6.26, 0.01, 9.48], [-6.26, 3.31, 10.24], [-6.26, 6.62, 11.48], [-4.7, 3.31, 11.56], [-4.7, 5.31, 11.52], [-4.7, 1.31, 11.52], [-6.26, 3.31, 12.82], [-6.26, 0.0, 13.52], [-6.26, 3.31, 14.83], [-4.7, 0.0, 14.83], [-4.7, 2.01, 14.83], [-4.7, 4.62, 14.83], [-6.26, 0.0, 16.14], [-6.26, 3.31, 16.83], [-6.26, 0.0, 18.14], [-4.7, 3.31, 18.14], [-4.7, 5.32, 18.14], [-4.7, 1.31, 18.14], [-6.26, 3.31, 19.45], [-6.26, 0.0, 20.15], [-6.27, 3.31, 21.4], [-4.68, -0.0, 21.51], [-4.67, 2.01, 21.47], [-4.67, 4.61, 21.48], [-6.21, 0.0, 22.78], [-6.29, 3.3, 23.37], [-6.35, 6.62, 24.96], [-4.74, 3.31, 24.52], [-4.78, 5.24, 24.68], [-4.78, 1.38, 24.7], [-5.87, 3.31, 26.26], [-3.13, 6.62, 6.91], [-3.13, 3.31, 8.28], [-1.56, 0.0, 8.05], [-1.56, 2.09, 8.06], [-1.56, 4.54, 8.08], [-3.13, 0.01, 9.48], [-3.13, 3.31, 10.24], [-3.13, 6.62, 11.48], [-1.56, 3.31, 11.56], [-1.56, 5.31, 11.52], [-1.56, 1.31, 11.52], [-3.13, 3.31, 12.82], [-3.13, 0.0, 13.52], [-3.13, 3.31, 14.83], [-1.57, 0.0, 14.83], [-1.57, 2.01, 14.83], [-1.57, 4.62, 14.83], [-3.13, 0.0, 16.14], [-3.13, 3.31, 16.83], [-3.13, 0.0, 18.14], [-1.57, 3.31, 18.14], [-1.57, 5.32, 18.14], [-1.57, 1.31, 18.14], [-3.13, 3.31, 19.45], [-3.13, 0.0, 20.15], [-3.13, 3.31, 21.4], [-1.56, 0.0, 21.48], [-1.58, 2.01, 21.47], [-1.58, 4.61, 21.48], [-3.08, 0.0, 22.91], [-3.11, 3.3, 23.45], [-3.17, 6.62, 24.96], [-1.51, 3.3, 24.52], [-1.34, 5.24, 24.94], [-1.34, 1.36, 24.94], [-2.33, 3.3, 26.38], [-9.39, 6.62, 6.91], [-9.39, 3.31, 8.28], [-7.83, 0.0, 8.05], [-7.83, 2.09, 8.06], [-7.83, 4.54, 8.08], [-0.0, 0.01, 9.48], [-9.4, 3.31, 10.24], [-9.4, 6.62, 11.48], [-7.83, 3.31, 11.56], [-7.83, 5.31, 11.52], [-7.83, 1.31, 11.52], [0.0, 3.31, 12.82], [0.0, 0.0, 13.52], [0.0, 3.31, 14.83], [-7.83, 0.0, 14.83], [-7.83, 2.01, 14.83], [-7.83, 4.62, 14.83], [0.0, 0.0, 16.14], [0.0, 3.31, 16.83], [0.0, 0.0, 18.14], [-7.83, 3.31, 18.14], [-7.83, 5.32, 18.14], [-7.83, 1.31, 18.14], [0.0, 3.31, 19.45], [0.0, 0.0, 20.15], [0.02, 3.31, 21.39], [-7.81, 0.0, 21.53], [-7.83, 2.0, 21.4], [-7.83, 4.62, 21.4], [-0.03, 6.62, 22.8], [-9.39, 3.31, 23.36], [-9.17, 6.61, 24.86], [-7.84, 3.31, 24.7], [-7.76, 5.19, 24.35], [-7.76, 1.42, 24.36], [-9.27, 3.3, 26.15], [-7.95, 4.85, 48.83], [-7.95, 1.75, 48.83], [-0.91, 3.3, 49.12], [-0.91, 1.7, 46.62], [-0.91, 4.9, 46.63], [-7.96, 6.61, 46.58], [-7.96, 4.97, 44.18], [-7.96, 1.63, 44.18], [-0.91, 3.3, 44.18], [-0.91, 1.65, 41.77], [-0.91, 4.95, 41.77], [-7.96, 6.61, 41.77], [-7.96, 4.97, 39.37], [-7.96, 1.63, 39.37], [-0.91, 3.3, 39.37], [-0.91, 1.65, 36.97], [-0.91, 4.95, 36.97], [-7.96, 6.61, 36.97], [-7.96, 4.97, 34.56], [-7.96, 1.63, 34.56], [-0.91, 3.3, 34.56], [-0.91, 1.65, 32.16], [-0.91, 4.95, 32.16], [-7.96, 6.61, 32.16], [-7.99, 4.96, 29.73], [-7.99, 1.64, 29.73], [-0.89, 3.3, 29.71], [-1.09, 1.8, 27.09], [-1.09, 4.81, 27.09], [-7.97, -0.01, 27.28], [-3.26, 4.85, 48.83], [-3.26, 1.75, 48.83], [-5.61, 3.3, 49.12], [-5.61, 1.7, 46.62], [-5.61, 4.9, 46.63], [-3.26, 6.61, 46.58], [-3.26, 4.97, 44.18], [-3.26, 1.63, 44.18], [-5.61, 3.3, 44.18], [-5.61, 1.65, 41.77], [-5.61, 4.95, 41.77], [-3.26, 6.61, 41.77], [-3.26, 4.97, 39.37], [-3.26, 1.63, 39.37], [-5.61, 3.3, 39.37], [-5.61, 1.65, 36.97], [-5.61, 4.95, 36.97], [-3.26, 6.61, 36.97], [-3.26, 4.97, 34.56], [-3.26, 1.63, 34.56], [-5.61, 3.3, 34.56], [-5.61, 1.65, 32.16], [-5.61, 4.95, 32.16], [-3.26, 6.61, 32.16], [-3.23, 4.91, 29.8], [-3.23, 1.68, 29.79], [-5.63, 3.3, 29.83], [-5.61, 1.68, 27.47], [-5.62, 4.93, 27.48], [-3.31, 6.61, 27.53]], "largest_force_eV_per_A": 0.01}, "notes_on_the_results": {"warnings": ["r²SCAN all but closes Mg₂Sn's gap, so its edges are less sure.", "In r²SCAN's narrower gaps the two crystals' bands overlap, so charge that passes between them may make the offsets too small.", "The crystals have begun to react or mix, and the values include that. These atoms have lost at least half of their shortest bonds to their own crystal, and are bonded to the other: 1 F of ZnF₂ (from Zn to Mg)."]}, "run_times": ["structure search with the learned potential PET-MAD and D3 (168 atoms): 489 s on 16 vCPUs (AMD EPYC).", "r²SCAN+rVV10 potentials and edges of a bulk crystal in our DFT code, 2 runs (3 to 6 atoms): 4 to 5 s each on 16 vCPUs (AMD EPYC).", "HSE06 band edges of a bulk crystal in our DFT code, 2 runs (3 to 6 atoms): 6 to 7 s each on 16 vCPUs (AMD EPYC).", "r²SCAN+rVV10 relaxation of a slab in our DFT code, 3 runs (60 to 168 atoms): 150 to 670 s each on 16 vCPUs (Intel Xeon).", "r²SCAN+rVV10 single point of a slab in our DFT code, 3 runs (60 to 168 atoms): 44 to 193 s each on 16 vCPUs (Intel Xeon)."]}